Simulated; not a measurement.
{"formula": "RhTe", "space_group": "P2_1/c", "property": "Bader charges", "method": {"name": "r²SCAN, with Bader's analysis of the density", "program": "our DFT code", "known_error": "In our tests on over 100 crystals, our DFT code's and VASP's mean charges of an element differed by 0.01 e in the median, and by about 0.3 e at most, in perchlorates, where our DFT code's match a calculation with all the electrons."}, "notes": ["A Bader charge is not an oxidation state: in a salt it's usually smaller, and in an alloy it also counts how the atoms share the space.", "Our own script averages the atoms' charges, and gives any maximum of the density on a bond between two like atoms of a non-metal or metalloid to those atoms.", "Electrons between the atoms, as in an electride, count as an atom's unless the density has a maximum there.", "The values leave out spin–orbit coupling."], "structure": {"cell": {"a": 4.441, "b": 6.552, "c": 5.81, "beta": 104.79}, "sites": [["Rh", "4e", 0.1531, 0.2061, 0.0512], ["Te", "4e", 0.2699, 0.5695, 0.2441]], "relaxed_in": "r²SCAN", "starting_structure": "a guess, made by putting other elements into another crystal's structure, and relaxing or resizing it with learned potentials"}, "values": {"mean_charges_e": {"Rh": -0.22, "Te": 0.22}, "mean_basin_volumes_Å3": {"Rh": 17.8, "Te": 23.1}}, "ground_state": {"method": "r²SCAN", "program": "our DFT code", "energy_above_hull_meV_per_atom": 0, "magnetic_order": "none"}, "run_times": {"this_property": ["Our DFT code, r²SCAN single point with Bader charges (8 atoms, 540 k-points): 13 s on 16 vCPUs (AMD EPYC)."]}}